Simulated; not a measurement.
{"material": "P4/mbm Ta₃B₂(100) on Fddd Sc₂S₃(001)", "family": "metals on semiconductors and insulators", "design": {"substrate": "Sc2S3", "film": "Ta3B2", "fit": 1}, "method": "One abrupt interface between two stoichiometric slabs in vacuum, at 0 K, with the film strained to the substrate. Indices are on the axes of each space group's standard setting. Each crystal was relaxed beforehand in r²SCAN+rVV10 in VASP. The learned potential PET-MAD ranked its faces and endings, and with D3 chose the arrangement, and but for magnetic metals and some other magnets set the film's thinning and inner displacements and each slab's far face, which DFT holds as they are. r²SCAN+rVV10 in our DFT code (PAW, 480 eV, dipole correction) relaxed up to 6 Å on each side of the interface, and the same atoms of each slab alone, for up to three pairs of endings. The values are those of the pair with the highest work of separation less the cost of its two cuts, which is the potential's less what the bare slabs gain in DFT. Band edges are those of the unstrained bulk crystals in HSE06, plus any spin–orbit shift from r²SCAN in VASP, lined up by the atoms' potentials in each slab's middle, and followed to the interface along any field there.", "check_against_measurements": {"summary": "The barriers were compared with published measurements on 249 pairs, whatever face was measured and with a pair's two barriers related by its measured gap, and were 0.45 eV off for electrons and 0.53 for holes (root mean square), with the largest misses on wide gaps. Their differences between two substrates under one metal beat predicting none, though for electrons only narrowly without the gaps of over 5 eV, but those between two metals on one substrate didn't: they were 0.44 eV off against 0.38, though 70% of those measured at 0.2 eV or more had the right sign. The works were compared with those of 62 pairs, mostly from liquid drops on ceramics or glass and then raised by 28% (the median by which the solid metals' calculated surface energies exceed their liquids' measured surface tensions), and were 0.76 J/m² too high on average, most of all on nitrides, SiC and diamond, and their differences were worse than predicting none (1.04 against 0.54 J/m²). The dipole is unchecked. Where two metals' barriers were calculated to differ by 0.65 eV or more, the measured difference was typically a third of that, so a ranking of metals is the calculation's, and may not hold in real contacts. The 25 electron barriers that were calculated at 0.6 eV or less, with 1.5 eV or more for holes, were 0.5 eV too low on average. About a fifth of the library was added after this comparison: most of its magnets, ordered alloys and semimetals, every crystal of over 24 atoms, and those with Pr, Nd or a noble gas. Eleven electron barriers with those metals, seven of them Cr's, were then 0.77 eV off, or 0.43 without Cr on BN, which was 2.2 eV too low. Three more were stopped unfinished.", "properties": {"electron barrier": {"bar": "missed, with an error in a change of substrate of 0.63 eV, against a bar of 0.40 and 1.31 for predicting no change", "least_change_taken_as_resolved": "0.65 eV"}, "hole barrier": {"bar": "missed, with an error in a change of substrate of 0.80 eV, against a bar of 0.40 and 1.71 for predicting no change", "least_change_taken_as_resolved": "0.8 eV"}}, "failed": {"a barrier's change between two metals on one substrate": "an error of 0.44 eV, against a bar of 0.40 and 0.38 for predicting no change", "work of separation": "an error in a change of 1.04 J/m², against a bar of 0.45 and 0.54 for predicting no change"}}, "known_limit": "Against measurements of liquid metals on crystals with a gap, this method's works of separation did worse than predicting no change. They are those of ideal, clean faces, and can be many times the measured ones, above all on diamond, SiC and nitrides. Our DFT code often warns that a k-mesh, which is shifted off Γ, lacks the crystal's symmetry. For 107 bulk crystals with that warning, the HSE06 gaps were within 0.1 eV of VASP's. Its effect on the slabs is untested.", "warnings": ["Nothing tests how far the two crystals would react in time, or whether this interface could be grown. Other faces, endings or oxygen contents can give very different values."], "caution": "Some of these results are doubtful; see the notes after them.", "substrate": {"formula": "Sc2S3", "space_group": "Fddd", "lattice_lengths_A": [7.385, 10.382, 22.053], "face": "(001)", "cells_in_the_ending": 1, "outer_planes_before_relaxing": "ScS₂, Sc₂S₂ at 1.8 Å", "on_the_relaxed_bare_face": "each element's outermost atom lies at a depth of 0.0 Å for S and 0.3 Å for Sc", "hse06_gap_eV": 1.93, "r2scan_rvv10_gap_without_spin_orbit_coupling_eV": 1.31, "spin_orbit_coupling_included": false, "bare_ionisation_energy_eV": 6.01, "bare_electron_affinity_eV": 4.08}, "film": {"formula": "Ta3B2", "space_group": "P4/mbm", "lattice_lengths_A": [6.169, 6.169, 3.28], "face": "(100)", "cells_in_the_ending": 1, "outer_planes_before_relaxing": "Ta, B at 0.7 Å, Ta at 1.1 Å, Ta at 2.0 Å", "on_the_relaxed_bare_face": "each element's outermost atom lies at a depth of 0.0 Å for Ta and 0.9 Å for B", "note": "The lattice lengths are the unstrained crystal's, and the bare levels the strained film's.", "bare_work_function_eV": 3.62}, "fit": "6 cells of Ta₃B₂(100) on 3 of Sc₂S₃(001), with [001] along [110], in 115.0 Å² and 240 atoms; the film is strained by −2.3% and −3.0% in the plane and +1.2% along its normal", "values": {"electron_barrier_eV": 0.13, "hole_barrier_eV": 1.8, "work_of_separation_J_per_m2": 2.36, "shortest_distance_across_A": 2.33, "interface_dipole_eV": -0.59}, "standard_errors": {"electron_barrier_eV": 0.2, "hole_barrier_eV": 0.2, "interface_dipole_eV": 0.2}, "definitions": {"electron_barrier_eV": "The substrate's conduction edge less the Fermi level.", "hole_barrier_eV": "The Fermi level less the substrate's valence edge.", "work_of_separation_J_per_m2": "The energy to part the interface into two relaxed slabs, with the film still strained.", "shortest_distance_across_A": "The shortest distance between an atom of the substrate and one of the film.", "interface_dipole_eV": "How far joining raises the film's levels against the substrate's, from where a common vacuum level puts them.", "standard_errors": "Rough allowances for tied endings, a field in a slab, charge in r²SCAN's bands or a semimetal's gap on the k-mesh. They aren't statistical, and leave out the method's own error."}, "search": ["the learned potential PET-MAD, with D3's dispersion, relaxed 30 placings of 3 pairs of endings, and has a work of separation of 2.60 J/m² for this one", "Sc₂S₃ ends, before relaxing and in one cell of its face, in ScS₂, Sc₂S₂ at 1.8 Å", "Ta₃B₂ ends, before relaxing and in one cell of its face, in Ta, B at 0.7 Å, Ta at 1.1 Å, Ta at 2.0 Å"], "other_endings": ["in the same DFT with Ta₃B₂ ending in Ta, B at 0.4 Å, Ta at 1.1 Å, B at 1.8 Å, which ranks 0.11 J/m² behind: electron barrier 0.26 eV, hole barrier 1.67 eV, dipole −0.14 eV and work of separation 2.00 J/m², with a bare work function of 4.21 eV for Ta₃B₂ and Ta–S nearest across (its joined cell's furthest atom, of S, moved 0.47 Å; less sure, for charge in r²SCAN's own bands)", "in the same DFT with Ta₃B₂ ending in B, Ta at 0.4 Å, Ta at 1.3 Å, B at 1.7 Å, which ranks 0.69 J/m² behind: electron barrier 0.19 eV, hole barrier 1.74 eV, dipole +0.41 eV and work of separation 1.65 J/m², with a bare work function of 4.68 eV for Ta₃B₂ and B–S nearest across (its joined cell's furthest atom, of S, moved 0.58 Å; less sure, for charge in r²SCAN's own bands)"], "bonding": "shortest distance across 2.33 Å (Ta–S, the film's atom first); contacts within 1.17 times their covalent radii and 0.7 Å of both atoms' shortest: Ta–S 15.6 per nm² at 2.33–2.97 Å, B–Sc 3.5 per nm² at 2.40–2.60 Å, Ta–Sc 4.3 per nm² at 2.86–3.09 Å", "structure": {"cell_A": [[6.371, 0.0, 0.0], [-0.102, 18.054, 0.0], [0.0, 0.0, 48.0]], "symbols": "Sc S S Sc S S Sc S S Sc Sc S S Sc S S Sc S S Sc Sc S S Sc S S Sc S S Sc Sc S S Sc S S Sc S S Sc Sc S S Sc S S Sc S S Sc Sc S S Sc S S Sc S S Sc Sc S S Sc S S Sc S S Sc Sc S S Sc S S Sc S S Sc Sc S S Sc S S Sc S S Sc Sc S S Sc S S Sc S S Sc Sc S S Sc S S Sc S S Sc Sc S S Sc S S Sc S S Sc B Ta Ta B Ta B Ta Ta B Ta B Ta Ta B Ta B Ta Ta B Ta B Ta Ta B Ta B Ta Ta B Ta B Ta Ta B Ta B Ta Ta B Ta B Ta Ta B Ta B Ta Ta B Ta B Ta Ta B Ta B Ta Ta B Ta B Ta Ta B Ta B Ta Ta B Ta B Ta Ta B Ta B Ta Ta B Ta B Ta Ta B Ta B Ta Ta B Ta B Ta Ta B Ta B Ta Ta B Ta B Ta Ta B Ta B Ta Ta B Ta B Ta Ta B Ta B Ta Ta B Ta", "substrate_atoms": 120, "positions_from_the_learned_potential_A": [[4.23, 3.01, 7.65], [6.2, 4.43, 7.38], [2.26, 1.59, 7.39], [1.04, 3.01, 9.12], [5.28, 1.5, 9.25], [3.17, 4.52, 9.25], [5.27, 6.02, 9.16], [2.13, 1.57, 10.99], [6.33, 4.45, 10.99], [4.23, 3.01, 11.1], [1.04, 3.01, 12.86], [3.16, 4.45, 12.92], [5.3, 1.57, 12.92], [6.37, 0.0, 14.66], [0.01, 4.47, 14.71], [2.08, 1.55, 14.71], [4.23, 3.01, 14.76], [5.36, 1.48, 16.5], [3.1, 4.54, 16.5], [1.04, 3.01, 16.56], [6.37, 0.0, 18.38], [2.05, 1.53, 18.44], [0.04, 4.49, 18.44], [3.19, 0.0, 20.17], [3.13, 4.56, 20.22], [5.33, 1.46, 20.22], [1.04, 3.01, 20.28], [-0.03, 4.58, 22.01], [2.12, 1.44, 22.01], [-0.0, 0.0, 22.07], [3.16, 0.09, 23.73], [5.34, 1.28, 24.15], [3.19, 4.61, 23.92], [4.23, 3.1, 25.68], [2.28, 1.45, 25.68], [6.26, 4.65, 26.11], [2.16, 6.22, 25.62], [2.73, 4.5, 27.23], [5.36, 1.94, 27.76], [4.89, 5.97, 27.88], [6.32, 9.03, 7.65], [1.92, 10.45, 7.38], [4.35, 7.61, 7.39], [3.13, 9.03, 9.12], [1.0, 7.52, 9.25], [5.26, 10.53, 9.25], [0.99, 12.04, 9.16], [4.22, 7.59, 10.99], [2.05, 10.47, 10.99], [6.32, 9.03, 11.1], [3.13, 9.03, 12.86], [5.25, 10.47, 12.92], [1.02, 7.59, 12.92], [2.09, 6.02, 14.66], [2.1, 10.48, 14.71], [4.17, 7.57, 14.71], [-0.05, 9.03, 14.76], [1.08, 7.5, 16.5], [5.19, 10.55, 16.5], [3.13, 9.03, 16.56], [2.09, 6.02, 18.38], [4.14, 7.54, 18.44], [2.13, 10.51, 18.44], [5.27, 6.02, 20.17], [5.22, 10.58, 20.22], [1.05, 7.48, 20.22], [3.13, 9.03, 20.28], [2.06, 10.6, 22.01], [4.2, 7.46, 22.01], [2.09, 6.02, 22.07], [5.28, 6.04, 23.86], [0.99, 7.52, 23.87], [5.24, 10.58, 23.92], [-0.01, 9.05, 25.63], [4.34, 7.45, 25.76], [1.99, 10.61, 25.68], [4.1, 12.0, 25.71], [5.12, 10.39, 27.34], [1.67, 7.99, 27.65], [0.89, 11.94, 27.6], [2.04, 15.05, 7.65], [4.01, 16.47, 7.38], [0.07, 13.63, 7.39], [5.22, 15.05, 9.12], [3.09, 13.54, 9.25], [0.98, 16.55, 9.25], [3.18, 0.0, 9.16], [-0.06, 13.61, 10.99], [4.14, 16.48, 10.99], [2.04, 15.05, 11.1], [5.22, 15.05, 12.86], [0.97, 16.48, 12.92], [3.11, 13.61, 12.92], [4.18, 12.04, 14.66], [4.19, 16.5, 14.71], [6.26, 13.59, 14.71], [2.04, 15.05, 14.76], [3.17, 13.52, 16.5], [0.91, 16.57, 16.5], [5.22, 15.05, 16.56], [4.18, 12.04, 18.38], [6.23, 13.56, 18.44], [4.22, 16.53, 18.44], [0.99, 12.04, 20.17], [0.94, 16.6, 20.22], [3.14, 13.49, 20.22], [5.22, 15.05, 20.28], [4.15, 16.62, 22.01], [6.29, 13.47, 22.01], [4.18, 12.04, 22.07], [0.96, 12.01, 23.82], [3.1, 13.51, 23.93], [1.05, 16.61, 24.02], [1.91, 14.78, 25.64], [6.24, 13.46, 25.79], [4.88, 16.44, 27.05], [0.16, 18.02, 25.94], [1.71, 16.54, 27.33], [2.99, 13.4, 27.65], [3.42, 0.36, 27.7], [3.47, 6.88, 40.62], [5.07, 5.27, 40.42], [5.06, 8.29, 39.64], [3.49, 4.0, 39.09], [3.48, 6.32, 38.41], [3.46, 8.66, 37.82], [5.08, 4.37, 37.32], [5.06, 7.4, 36.44], [3.48, 5.66, 35.99], [3.46, 9.33, 35.33], [3.48, 6.98, 34.65], [5.08, 5.25, 34.22], [5.06, 8.26, 33.32], [3.51, 3.97, 32.87], [3.48, 6.32, 32.24], [3.42, 8.65, 31.52], [5.13, 4.33, 31.08], [5.04, 7.44, 30.31], [3.55, 5.62, 30.02], [3.48, 9.41, 28.94], [3.51, 0.87, 40.62], [5.0, 17.31, 40.42], [5.09, 2.27, 39.64], [3.42, 16.04, 39.09], [3.51, 0.3, 38.41], [3.5, 2.65, 37.82], [5.01, 16.41, 37.32], [5.1, 1.38, 36.44], [3.41, 17.7, 35.99], [3.5, 3.31, 35.33], [3.51, 0.96, 34.65], [5.01, 17.29, 34.23], [5.1, 2.24, 33.33], [3.42, 16.01, 32.89], [3.51, 0.32, 32.24], [3.53, 2.62, 31.51], [5.0, 16.42, 31.14], [5.17, 1.37, 30.24], [3.4, 17.7, 30.0], [3.59, 3.33, 29.06], [3.44, 12.9, 40.62], [5.04, 11.29, 40.42], [5.03, 14.31, 39.64], [3.46, 10.02, 39.09], [3.44, 12.34, 38.41], [3.43, 14.68, 37.82], [5.05, 10.39, 37.32], [5.03, 13.42, 36.44], [3.45, 11.68, 35.99], [3.43, 15.35, 35.33], [3.44, 13.0, 34.65], [5.04, 11.27, 34.21], [5.02, 14.28, 33.31], [3.43, 9.99, 32.88], [3.43, 12.36, 32.2], [3.43, 14.67, 31.47], [5.03, 10.39, 31.14], [5.02, 13.42, 30.15], [3.44, 11.6, 30.01], [3.42, 15.57, 28.92], [0.29, 6.88, 40.62], [1.88, 5.27, 40.42], [1.88, 8.29, 39.64], [0.3, 4.0, 39.09], [0.29, 6.32, 38.41], [0.28, 8.66, 37.82], [1.9, 4.37, 37.32], [1.88, 7.4, 36.44], [0.3, 5.66, 35.99], [0.28, 9.33, 35.33], [0.29, 6.98, 34.65], [1.89, 5.25, 34.22], [1.86, 8.26, 33.31], [0.32, 3.97, 32.88], [0.3, 6.31, 32.2], [0.29, 8.65, 31.5], [1.91, 4.34, 31.1], [1.88, 7.34, 30.18], [0.27, 5.58, 29.86], [0.15, 9.33, 29.02], [0.32, 0.87, 40.62], [1.82, 17.31, 40.42], [1.91, 2.27, 39.64], [0.24, 16.04, 39.09], [0.33, 0.3, 38.41], [0.31, 2.65, 37.82], [1.83, 16.41, 37.32], [1.91, 1.38, 36.44], [0.23, 17.7, 35.99], [0.31, 3.31, 35.33], [0.32, 0.96, 34.65], [1.82, 17.28, 34.23], [1.92, 2.25, 33.33], [0.23, 16.0, 32.89], [0.34, 0.31, 32.25], [0.34, 2.61, 31.61], [1.83, 16.4, 31.14], [1.93, 1.43, 30.24], [0.27, 17.66, 30.03], [0.55, 3.7, 28.56], [0.25, 12.9, 40.62], [1.85, 11.29, 40.42], [1.84, 14.31, 39.64], [0.27, 10.02, 39.09], [0.26, 12.34, 38.41], [0.25, 14.68, 37.82], [1.86, 10.39, 37.32], [1.85, 13.42, 36.44], [0.26, 11.68, 35.99], [0.24, 15.35, 35.33], [0.26, 13.0, 34.65], [1.85, 11.27, 34.21], [1.84, 14.28, 33.3], [0.27, 9.99, 32.88], [0.25, 12.35, 32.19], [0.23, 14.66, 31.47], [1.84, 10.38, 31.06], [1.84, 13.45, 30.13], [0.25, 11.66, 29.94], [0.1, 15.67, 28.93]], "relaxed_positions_A": [[4.23, 3.01, 7.65], [6.2, 4.43, 7.38], [2.26, 1.59, 7.39], [1.04, 3.01, 9.12], [5.28, 1.5, 9.25], [3.17, 4.52, 9.25], [5.27, 6.02, 9.16], [2.13, 1.57, 10.99], [6.33, 4.45, 10.99], [4.23, 3.01, 11.1], [1.04, 3.01, 12.86], [3.16, 4.45, 12.92], [5.3, 1.57, 12.92], [6.37, 0.0, 14.66], [0.01, 4.47, 14.71], [2.08, 1.55, 14.71], [4.23, 3.01, 14.76], [5.36, 1.48, 16.5], [3.1, 4.54, 16.5], [1.04, 3.01, 16.56], [6.37, 0.0, 18.38], [2.05, 1.53, 18.44], [0.04, 4.49, 18.44], [3.19, 0.0, 20.17], [3.13, 4.56, 20.22], [5.33, 1.46, 20.22], [1.04, 3.01, 20.28], [-0.03, 4.58, 22.01], [2.12, 1.44, 22.01], [0.0, 0.0, 22.07], [3.17, 0.08, 23.74], [5.36, 1.28, 24.13], [3.19, 4.61, 23.9], [4.27, 3.11, 25.68], [2.28, 1.47, 25.66], [6.28, 4.65, 26.03], [2.15, 6.22, 25.62], [2.76, 4.49, 27.2], [5.39, 1.89, 27.73], [4.93, 5.91, 27.87], [6.32, 9.03, 7.65], [1.92, 10.45, 7.38], [4.35, 7.61, 7.39], [3.13, 9.03, 9.12], [1.0, 7.52, 9.25], [5.26, 10.53, 9.25], [0.99, 12.04, 9.16], [4.22, 7.59, 10.99], [2.05, 10.47, 10.99], [6.32, 9.03, 11.1], [3.13, 9.03, 12.86], [5.25, 10.47, 12.92], [1.02, 7.59, 12.92], [2.09, 6.02, 14.66], [2.1, 10.48, 14.71], [4.17, 7.57, 14.71], [-0.05, 9.03, 14.76], [1.08, 7.5, 16.5], [5.19, 10.55, 16.5], [3.13, 9.03, 16.56], [2.09, 6.02, 18.38], [4.14, 7.54, 18.44], [2.13, 10.51, 18.44], [5.27, 6.02, 20.17], [5.22, 10.58, 20.22], [1.05, 7.48, 20.22], [3.13, 9.03, 20.28], [2.06, 10.6, 22.01], [4.2, 7.46, 22.01], [2.09, 6.02, 22.07], [5.28, 6.04, 23.87], [0.98, 7.52, 23.85], [5.26, 10.59, 23.89], [-0.0, 9.06, 25.61], [4.35, 7.45, 25.77], [2.01, 10.6, 25.65], [4.15, 11.99, 25.71], [5.11, 10.4, 27.32], [1.64, 8.0, 27.62], [0.89, 11.9, 27.6], [2.04, 15.05, 7.65], [4.01, 16.47, 7.38], [0.07, 13.63, 7.39], [5.22, 15.05, 9.12], [3.09, 13.54, 9.25], [0.98, 16.55, 9.25], [3.18, 0.0, 9.16], [-0.06, 13.61, 10.99], [4.14, 16.48, 10.99], [2.04, 15.05, 11.1], [5.22, 15.05, 12.86], [0.97, 16.48, 12.92], [3.11, 13.61, 12.92], [4.18, 12.04, 14.66], [4.19, 16.5, 14.71], [6.26, 13.59, 14.71], [2.04, 15.05, 14.76], [3.17, 13.52, 16.5], [0.91, 16.57, 16.5], [5.22, 15.05, 16.56], [4.18, 12.04, 18.38], [6.23, 13.56, 18.44], [4.22, 16.53, 18.44], [0.99, 12.04, 20.17], [0.94, 16.6, 20.22], [3.14, 13.49, 20.22], [5.22, 15.05, 20.28], [4.15, 16.62, 22.01], [6.29, 13.47, 22.01], [4.18, 12.04, 22.07], [0.98, 12.04, 23.83], [3.12, 13.52, 23.94], [1.08, 16.59, 24.04], [1.99, 14.76, 25.73], [6.28, 13.48, 25.81], [4.81, 16.4, 26.91], [0.17, 18.03, 25.93], [1.68, 16.56, 27.35], [3.09, 13.33, 27.82], [3.44, 0.36, 27.67], [3.44, 6.86, 40.61], [5.04, 5.25, 40.42], [5.03, 8.27, 39.64], [3.46, 3.98, 39.08], [3.45, 6.3, 38.41], [3.44, 8.64, 37.82], [5.05, 4.35, 37.32], [5.04, 7.38, 36.44], [3.45, 5.64, 35.99], [3.43, 9.31, 35.33], [3.45, 6.96, 34.65], [5.06, 5.22, 34.21], [5.03, 8.24, 33.31], [3.49, 3.95, 32.86], [3.44, 6.3, 32.23], [3.39, 8.63, 31.48], [5.1, 4.32, 31.06], [5.0, 7.42, 30.3], [3.52, 5.6, 29.96], [3.45, 9.42, 28.92], [3.48, 0.84, 40.61], [4.97, 17.28, 40.42], [5.07, 2.25, 39.64], [3.39, 16.01, 39.08], [3.48, 0.28, 38.41], [3.47, 2.62, 37.82], [4.99, 16.38, 37.32], [5.07, 1.36, 36.44], [3.38, 17.67, 35.99], [3.47, 3.29, 35.33], [3.48, 0.94, 34.65], [4.98, 17.26, 34.22], [5.08, 2.22, 33.33], [3.39, 15.99, 32.88], [3.49, 0.31, 32.22], [3.51, 2.61, 31.49], [4.97, 16.39, 31.13], [5.15, 1.35, 30.19], [3.36, 17.68, 29.96], [3.57, 3.29, 29.03], [3.41, 12.88, 40.61], [5.01, 11.27, 40.42], [5.0, 14.29, 39.64], [3.43, 10.0, 39.08], [3.42, 12.31, 38.41], [3.4, 14.66, 37.82], [5.02, 10.36, 37.32], [5.0, 13.4, 36.44], [3.42, 11.65, 35.99], [3.4, 15.33, 35.33], [3.41, 12.98, 34.65], [5.01, 11.25, 34.21], [4.99, 14.26, 33.29], [3.41, 9.98, 32.87], [3.39, 12.35, 32.14], [3.4, 14.66, 31.44], [5.0, 10.35, 31.13], [5.0, 13.42, 30.1], [3.41, 11.5, 29.95], [3.41, 15.6, 28.88], [0.26, 6.86, 40.61], [1.86, 5.25, 40.42], [1.85, 8.27, 39.64], [0.28, 3.98, 39.08], [0.26, 6.3, 38.41], [0.25, 8.64, 37.82], [1.87, 4.35, 37.32], [1.85, 7.38, 36.44], [0.27, 5.64, 35.99], [0.25, 9.31, 35.33], [0.26, 6.96, 34.65], [1.86, 5.23, 34.22], [1.84, 8.24, 33.31], [0.29, 3.95, 32.86], [0.28, 6.3, 32.19], [0.26, 8.62, 31.49], [1.89, 4.33, 31.09], [1.87, 7.32, 30.12], [0.24, 5.58, 29.83], [0.11, 9.33, 29.0], [0.29, 0.84, 40.61], [1.79, 17.28, 40.42], [1.88, 2.25, 39.64], [0.21, 16.01, 39.08], [0.3, 0.28, 38.41], [0.28, 2.62, 37.82], [1.8, 16.38, 37.32], [1.88, 1.36, 36.44], [0.2, 17.67, 35.99], [0.28, 3.29, 35.33], [0.3, 0.94, 34.65], [1.8, 17.26, 34.23], [1.9, 2.23, 33.32], [0.21, 15.99, 32.88], [0.32, 0.3, 32.24], [0.31, 2.6, 31.57], [1.79, 16.38, 31.13], [1.9, 1.42, 30.23], [0.24, 17.63, 30.01], [0.55, 3.69, 28.56], [0.22, 12.88, 40.61], [1.82, 11.27, 40.42], [1.81, 14.29, 39.64], [0.24, 10.0, 39.08], [0.23, 12.31, 38.41], [0.22, 14.66, 37.82], [1.83, 10.36, 37.32], [1.82, 13.4, 36.44], [0.23, 11.65, 35.99], [0.21, 15.33, 35.33], [0.23, 12.98, 34.65], [1.83, 11.25, 34.2], [1.8, 14.26, 33.29], [0.24, 9.98, 32.87], [0.22, 12.34, 32.18], [0.19, 14.65, 31.44], [1.8, 10.35, 31.06], [1.77, 13.46, 30.12], [0.21, 11.63, 29.9], [0.03, 15.66, 28.88]], "largest_force_eV_per_A": 0.07}, "notes_on_the_results": {"warnings": ["The Fermi level has reached r²SCAN's own conduction band, whose carriers hold it back, so the barriers are less sure. The edges are read just behind the relaxed atoms.", "The joined cell has rearranged, moving an atom of S in Sc₂S₃ by 1.4 Å, and another search could end elsewhere.", "The crystals have begun to react or mix, and the values include that. These atoms have lost at least half of their shortest bonds to their own crystal, and are bonded to the other: 1 S of Sc₂S₃ (from Sc to Ta)."]}, "run_times": ["structure search with the learned potential PET-MAD and D3 (240 atoms): 653 s on 16 vCPUs (AMD EPYC).", "r²SCAN+rVV10 potentials and edges of a bulk crystal in our DFT code (20 atoms): 6 s on 16 vCPUs (AMD EPYC).", "HSE06 band edges of a bulk crystal in our DFT code (20 atoms): 10 s on 60 vCPUs (AMD EPYC).", "r²SCAN+rVV10 relaxation of a slab in our DFT code, 3 runs (240 atoms): 766 to 1,299 s each on 60 vCPUs (Intel Xeon).", "r²SCAN+rVV10 single point of a slab in our DFT code, 3 runs (240 atoms): 310 to 385 s each on 60 vCPUs (AMD EPYC, Intel Xeon).", "r²SCAN+rVV10 relaxation of a slab in our DFT code, 4 runs (120 atoms): 61 to 336 s each on 16 vCPUs (AMD EPYC).", "r²SCAN+rVV10 single point of a slab in our DFT code, 4 runs (120 atoms): 59 to 163 s each on 16 vCPUs (AMD EPYC)."]}